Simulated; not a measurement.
{"formula": "FePd6Pt2", "space_group": "P4_2/mnm", "property": "orbital make-up of the electronic states", "method": {"name": "r²SCAN, with Löwdin's projections of the states", "program": "our DFT code", "known_error": "In our tests on 61 crystals, our DFT code and VASP agreed within 0.05 eV on a centre and 1 point on a share nine times in ten, but another choice of orbitals often changes a share by 10 to 60% of itself, and typically moves a centre by 0.1 eV, or by 0.3 for an early metal's d and 0.7 for a metal's p."}, "notes": ["Our DFT code projects the states on free atoms' orbitals, made orthogonal by Löwdin's method, and our own script averages over energy, so counts and shares are approximate.", "A shell's centre is the mean energy of the middle 80% of its filled states, over all its element's atoms, and its marks are the means around their 10% and 90% points. Its count includes its share of the bonds, so a formally empty shell has one too.", "Energies are from the Fermi level, and states are counted down to −12 eV. A shell may have gaps between its marks, so its centre is a mean and needn't be a level. Weight in a distant band can pull a mark far out, and the centre too.", "Densities of states are of both spins, and are converged to about 5%, except beside narrow peaks and in dips. Those at the Fermi level are averaged over about 0.1 eV, so beside a steep edge they take in its tail.", "The rest of the states lies in shells that aren't named, such as most elements' outer s, or in no orbital, as between the atoms. Most metals' empty p shells aren't projected on, so their neighbours' counts and shares take in part of that weight.", "These states are calculated without spin–orbit coupling, which would split Pt 5d.", "The remaining notes are on the crystal's structure and ground state.", "r²SCAN can give a metal moments that are too large, or that the real one lacks, and can choose the wrong order."], "structure": {"cell": {"a": 8.276, "c": 3.88}, "sites": [["Fe", "2a", 0, 0, 0], ["Pd", "4f", 0.3341, 0.3341, 0], ["Pd", "8i", 0.0018, 0.6705, 0], ["Pt", "4g", 0.34, 0.66, 0]], "relaxed_in": "r²SCAN", "starting_structure": "a guess, made by putting other elements into another crystal's structure, and relaxing or resizing it with learned potentials"}, "values": {"filled_shells": {"Fe 3d": {"electrons_per_atom": 6.3, "centre_eV": -4.05, "lower_mark_eV": -5.7, "upper_mark_eV": -1.3}, "Pd 4d": {"electrons_per_atom": 9.3, "centre_eV": -2.8, "lower_mark_eV": -5.1, "upper_mark_eV": -0.7}, "Pt 5d": {"electrons_per_atom": 9.0, "centre_eV": -3.11, "lower_mark_eV": -5.3, "upper_mark_eV": -0.7}}, "states_at_the_fermi_level_per_eV_per_atom": 0.73, "mean_states_per_eV_per_atom_in_ranges_from_the_fermi_level": {"−1.5 to 0 eV": 1.46, "−0.3 to 0 eV": 0.94, "0 to 0.3 eV": 0.71, "0 to 1.5 eV": 0.66}, "shares_at_the_fermi_level_percent": {"Pd 4d": 63, "Pt 5d": 21, "Fe 3d": 4, "the rest": 11}, "states_at_the_fermi_level_per_eV_per_atom_of_its_element": {"Fe 3d": 0.26, "Pd 4d": 0.69, "Pt 5d": 0.71}}, "ground_state": {"method": "r²SCAN", "program": "our DFT code", "energy_above_hull_meV_per_atom": 0, "magnetic_order": "ferromagnetic"}, "notes_on_the_results": {"notes": ["Within 1.5 eV of the Fermi level the density of states, per eV and atom and averaged over about 0.1 eV, is highest (1.88) at −0.75 eV. Within 1.5 eV of the Fermi level it is lowest (0.31) at the upper end of that range."]}, "run_times": {"this_property": ["Our DFT code, r²SCAN single point with density of states (18 atoms, 225 k-points, 1,088-point k-mesh for the density of states, spin-polarised): 3.1 min on 16 vCPUs (Intel Xeon)."]}}